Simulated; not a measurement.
{"reaction": "MoCp2 + N2O → MoOCp2 + N2", "what": "Oxidation in the gas: N2O gives its O to the metal.", "abbreviations": {"Cp": "cyclopentadienyl, C5H5"}, "about": "One reaction of two uncharged molecules in the gas. The first is a precursor for atomic layer or chemical vapour deposition, a fragment of one or the product of its earlier exchanges, and the other a co-reactant, etchant, by-product or radical that it may meet. Such reactions run where doses overlap, and are only analogues of those on a surface. The reaction was listed by rule, so the same pair may react faster in another way, and its molecules may never have been made. Each is taken as a monomer, though some, such as BH3 and many of Al's, dimerise. Formulas show which atoms are joined, and no multiple bonds.", "method": {"program": "PySCF 2.15.1, in Gaussian basis sets with density fitting. Elements beyond Kr have scalar-relativistic core potentials, and lighter ones no relativity.", "search": "The learned potential OrbMol-v2 searched each molecule's shapes, conformers and spins. It sought the path from random guesses with the bonds half made, and by drawing the free molecules together, and followed each saddle down on both sides. Isomers of one complex are taken to interconvert freely.", "structures": "The lowest few forms of each molecule and the lowest path's saddles were relaxed in ωB97X-D3(BJ), in def2-TZVP with def2-SVP on C and H. So were that path's intermediates, and the reactants' complex and the deepest one where the potential binds them by over 34 kJ/mol, in one whole spin. That functional also gave the harmonic vibrations (by finite differences), the dipoles, the Mayer bond orders and the Hirshfeld charges, whose free atoms are spherical, spin-restricted Hartree–Fock ones.", "energies": "Single points on those structures in def2-TZVPD, with no counterpoise correction. ωB97M-V is the main method, and each molecule has the spin that is lowest in it. Open shells are unrestricted, and so is a singlet saddle, pair's complex or molecule with a partly filled d shell, where ωB97X-D3(BJ) finds that lower. Those states were tested for stability only in that functional, from which the others start. The d⁰ molecules of Cr, Ru and Os were tested too, unless a doubt says otherwise, but are taken as open shells only where all four functionals prefer that by 8 kJ/mol or more, since exact exchange favours it. Other singlet molecules are restricted and untested. r²SCAN has no exact exchange, and usually puts barriers too low. Spin–orbit coupling is left out, but for the levels of free O, OH and halogen atoms, which are from separate first-order PBE0 runs in our DFT code.", "thermal_terms": "Ideal gases at 1 bar, of rigid rotors with unscaled harmonic vibrations, each in one conformer. The entropy of modes under about 100 cm⁻¹ is damped by Grimme's formula. All the methods share these terms.", "rates": "Transition-state theory from the free reactants over each saddle, with Eckart's tunnelling. That is in series with their meeting, as hard spheres 5 Å across, and with the products' parting, by detailed balance with such a meeting (or for a single product, with its falling apart at kT/h). They're forward rates, in the limit of high pressure, with any complex in a steady state. An error of 10 kJ/mol changes one eightfold at 300 °C. The shared entropies' error can be tenfold too, and isn't in the spread."}, "known_errors": ["Against measurements on small molecules, ωB97M-V missed three of our five marks. Its reaction enthalpies are off by 7 kJ/mol on average (8%) in 27 cases with no transition metal, which passed, and by 20 (24%) in 14 with one, which missed. Its 16 rates of abstraction are off threefold on average, which passed. Its 12 other rates are off twentyfold, and their changes between like cases by 106%, which missed. The worst are its only two of transition metals: Ti(NMe2)4 with NH3 is ten million times too slow, for no known reason, and Fe(CO)4 with H2, which changes spin, 20,000 times too fast. Its 20 activation energies are off by 7 kJ/mol (42%), which missed. In that order CCSD(T), which lacks that Ti case, is off by 6%, 16%, elevenfold, eightfold and 21%. Four more cases have no calculated rate. Nearly all the rates are of silanes and germanes, and none is of Mo, W, Ru, Rh or Ir, nor of an exchange between centres, a silylation, an addition to an oxo or a transfer of O.", "In 47 random cases with a rate, most of them small, a separate search from other random starts gave one over ten times higher in 1 (2%), by 300,000 times, and over ten times lower in 2.", "DFT refines only the potential's lowest saddle for a stage, unless that fails. "], "molecules": {"MoCp2": {"spin": "triplet", "other_spins_over_it_kJ_mol": {"singlet, as one determinant that mixes spins (⟨S²⟩ is 0.99 in ωB97M-V), so the pure spin's gap can be twice this": {"ωB97M-V": 22.6, "PW6B95-D3(BJ)": 20.4, "PBE0-D3(BJ)": 22.7, "r²SCAN-D4": 25.3}}, "charges_e": ["Mo +0.36"], "dipole_D": 0.05, "symmetry_number": 10}, "N2O": {"spin": "singlet", "reacting_bonds": ["N–O 1.18 Å, order 1.74"], "charges_e": ["N +0.22"], "dipole_D": 0.16, "symmetry_number": 1}, "MoOCp2": {"spin": "singlet", "reacting_bonds": ["Mo–O 1.69 Å, order 2.00"], "charges_e": ["Mo +0.53"], "dipole_D": 2.94, "symmetry_number": 1}, "N2": {"spin": "singlet", "dipole_D": 0.0, "symmetry_number": 2}}, "reaction_enthalpy_at_298_K_kJ_mol": {"ωB97M-V": -352.6, "PW6B95-D3(BJ)": -336.5, "PBE0-D3(BJ)": -303.3, "r²SCAN-D4": -328.4, "range": "49.3 kJ/mol, 15% of their mean size", "signs": "agree"}, "of_which_zero_point_kJ_mol": 0.2, "reaction_entropy_at_298_K_J_mol_K": -10.5, "ωB97M-V_reaction_free_energy_at_1_bar_kJ_mol": {"100 °C": -349.2, "200 °C": -348.8, "300 °C": -348.6, "400 °C": -348.5}, "paths": [{"whole_spin": "singlet", "tries": 224, "path": "The lowest found. A lower one may exist.", "stages": [{"imaginary_mode_cm-1": "548i", "enthalpy_over_the_free_reactants_at_298_K_kJ_mol": {"ωB97M-V": -38.3, "PW6B95-D3(BJ)": -48.5, "PBE0-D3(BJ)": -29.6, "r²SCAN-D4": -78.5, "range": "48.9 kJ/mol, 100% of their mean size", "signs": "agree"}, "of_which_zero_point_kJ_mol": 4.3, "entropy_at_298_K_J_mol_K": -175.4, "parting": ["N–O 1.94 Å, order 0.39"], "forming": ["Mo–O 1.92 Å, order 1.29"], "other_bonds_between_the_two": ["Mo–N 2.19 Å, order 0.53", "Mo–N 2.67 Å, order 0.13"], "charge_on_the_first_reactants_atoms_e": 0.59, "spin_on_them": -0.11, "structure_Å": "Mo 0.00 0.00 0.00; C -0.45 2.32 -0.40; H 0.31 2.91 -0.92; C -1.42 1.52 -1.03; H -1.63 1.48 -2.10; C -2.12 0.81 0.02; H -2.99 0.18 -0.13; C -1.53 1.14 1.27; H -1.84 0.80 2.25; C -0.48 2.08 0.98; H 0.20 2.51 1.72; C -0.51 -2.06 0.84; H -0.89 -2.22 1.85; C -1.27 -1.84 -0.34; H -2.36 -1.82 -0.40; C -0.38 -1.76 -1.47; H -0.65 -1.59 -2.51; C 0.93 -1.99 -0.98; H 1.84 -1.89 -1.55; C 0.86 -2.14 0.43; H 1.71 -2.27 1.09; N 1.62 0.32 1.43; N 2.47 0.68 0.75; O 1.55 0.62 -0.95"}]}, {"whole_spin": "triplet", "tries": 988, "path": "The lowest found. A lower one may exist.", "stages": [{"saddle_between": "the reactants' complex and the products' complex, by descents on the potential, whose saddle is like this one", "imaginary_mode_cm-1": "536i", "enthalpy_over_the_free_reactants_at_298_K_kJ_mol": {"ωB97M-V": 4.3, "PW6B95-D3(BJ)": 8.9, "PBE0-D3(BJ)": 17.2, "r²SCAN-D4": -5.7, "range": "22.9 kJ/mol, 254% of their mean size", "signs": "differ"}, "of_which_zero_point_kJ_mol": -1.2, "entropy_at_298_K_J_mol_K": -146.7, "parting": ["N–O 1.49 Å, order 0.80"], "forming": ["Mo–O 2.05 Å, order 0.67"], "charge_on_the_first_reactants_atoms_e": 0.4, "spin_on_them": 1.02, "structure_Å": "Mo 0.00 0.00 0.00; C -1.00 1.43 -1.40; H -1.78 1.11 -2.10; C -1.22 1.90 -0.07; H -2.18 2.00 0.44; C 0.05 2.28 0.45; H 0.25 2.65 1.46; C 1.03 2.05 -0.56; H 2.10 2.16 -0.43; C 0.40 1.52 -1.71; H 0.88 1.26 -2.65; C -1.52 -1.41 -0.85; H -2.18 -1.13 -1.66; C -1.79 -1.26 0.55; H -2.69 -0.84 0.99; C -0.69 -1.83 1.25; H -0.56 -1.85 2.33; C 0.23 -2.33 0.29; H 1.21 -2.75 0.53; C -0.25 -2.07 -1.01; H 0.22 -2.36 -1.94; N 1.32 0.31 2.79; N 2.16 0.01 2.06; O 1.94 -0.23 0.61"}], "lowest_complexes_found": [{"what": "the reactants' complex", "enthalpy_over_the_free_reactants_at_298_K_kJ_mol": {"ωB97M-V": -11.2, "PW6B95-D3(BJ)": -12.0, "PBE0-D3(BJ)": -11.2, "r²SCAN-D4": -10.8, "range": "1.2 kJ/mol, 11% of their mean size", "signs": "agree"}, "entropy_at_298_K_J_mol_K": -118.8, "parting": ["N–O 1.18 Å, order 1.70"], "forming": ["Mo–O 4.19 Å, order 0.00"], "charge_on_the_first_reactants_atoms_e": -0.02, "spin_on_them": 1.99}]}], "rates": {"whole_spin": "singlet", "°C": [100, 200, 300, 400], "log10_rate_constant_cm3_per_molecule_and_s": {"ωB97M-V": [-10.2, -11.0, -11.5, -11.8], "PW6B95-D3(BJ)": [-9.5, -10.0, -10.6, -11.0], "PBE0-D3(BJ)": [-11.4, -12.0, -12.3, -12.5], "r²SCAN-D4": [-9.4, -9.4, -9.4, -9.4], "range": [2.0, 2.6, 2.9, 3.1]}, "ωB97M-V_log10_chance_per_collision": [-0.8, -1.6, -2.2, -2.5], "ωB97M-V_limited_at_300_°C_by": "a saddle", "ωB97M-V_tunnelling_factor_at_the_highest_saddle": [1.0, 1.0, 1.0, 1.0]}, "doubts": ["N2O's saddles are easily missed. In 49 such reactions of carbonyls, half as many tries again raised three rates (6%) by two to six powers of ten, so a far faster path may exist.", "Some of these results are doubtful; see the notes after them."], "notes_on_the_results": {"doubts": ["The singlet saddle mixes spins (⟨S²⟩ is 0.11 in ωB97M-V, for 0), so one determinant describes it poorly, and nothing was projected out.", "The rate is the singlet path's, which the reactants in their lowest spins can reach only by a change of spin. That crossing wasn't calculated, and can make it far slower.", "The triplet path, which the reactants enter with no crossing, gives a log10 rate constant of -14.0 at 300 °C in ωB97M-V, which is what would remain if they never crossed on the way in.", "Its highest saddle lies below the free reactants in electronic energy, where transition-state theory overstates the rate. No barrier was sought on the way into the complex before it."]}, "run_times": ["search over shapes, conformers and spins, with the learned potential OrbMol-v2, 4 runs (2 to 22 atoms): 12 to 271 s each on 4 vCPUs (AMD EPYC, Intel Xeon).", "ωB97X-D3(BJ) relaxations and vibrations, and single points in four functionals, in PySCF, 2 runs (21 to 22 atoms): 3,659 to 5,452 s each on 8 vCPUs (AMD EPYC).", "ωB97X-D3(BJ) relaxations and vibrations, and single points in four functionals, in PySCF, 2 runs (2 to 3 atoms): 9 to 39 s each on 4 vCPUs (AMD EPYC).", "search for a reaction's path, with the learned potential OrbMol-v2, 4 runs (24 atoms): 1,844 to 2,980 s each on 16 vCPUs (AMD EPYC, Intel Xeon).", "ωB97X-D3(BJ) saddle search and vibrations, and single points in four functionals, in PySCF, 2 runs (24 atoms): 5,674 to 6,013 s each on 16 vCPUs (Intel Xeon).", "ωB97X-D3(BJ) relaxation of a complex, its vibrations, and single points in four functionals, in PySCF (24 atoms): 4,706 s on 16 vCPUs (AMD EPYC)."]}